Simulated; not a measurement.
{"formula": "Fr2LiTaS4", "space_group": "Fddd", "property": "Bader charges", "method": {"name": "r²SCAN+rVV10, with Bader's analysis of the density", "program": "our DFT code", "known_error": "In our tests on over 100 crystals, our DFT code's and VASP's mean charges of an element differed by 0.01 e in the median, and by about 0.3 e at most, in perchlorates, where our DFT code's match a calculation with all the electrons."}, "notes": ["A Bader charge is not an oxidation state: in a salt it's usually smaller, and in an alloy it also counts how the atoms share the space.", "Our own script averages the atoms' charges, and gives any maximum of the density on a bond between two like atoms of a non-metal or metalloid to those atoms.", "The values leave out spin–orbit coupling.", "The remaining notes are on the crystal's structure and ground state.", "Nearly all the compounds of Fr from which the hull is built are copies of like elements' compounds, so a missing competing phase is likelier than usual.", "The gap in r²SCAN+rVV10 is typically 20 to 30% too narrow, by our tests."], "values": {"mean_charges_e": {"Fr": 0.84, "Li": 0.87, "Ta": 2.04, "S": -1.15}, "mean_basin_volumes_Å3": {"Fr": 44.1, "Li": 3.4, "Ta": 14.5, "S": 37.9}}, "structure": {"origin_choice": 2, "cell": {"a": 5.923, "b": 14.062, "c": 24.817}, "sites": [["Fr", "16g", 0.125, 0.125, 0.2999], ["Li", "8a", 0.125, 0.125, 0.125], ["Ta", "8b", 0.125, 0.125, 0.625], ["S", "32h", 0.1058, 0.282, 0.8241]], "relaxed_in": "r²SCAN+rVV10", "starting_structure": "a guess, made by putting other elements into another crystal's structure, with its cell estimated from like compounds, by learned potentials and a fit to DFT's volumes"}, "ground_state": {"method": "r²SCAN+rVV10", "program": "our DFT code", "energy_above_hull_meV_per_atom": 0, "magnetic_order": "none"}, "run_times": {"this_property": ["Our DFT code, r²SCAN+rVV10 single point with Bader charges (16 atoms, 80 k-points): 21 s on 16 vCPUs (Intel Xeon)."]}}